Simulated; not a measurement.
{"material": "Fd-3m SrPd₂(110) on F-43m GaAs(110)", "family": "metals on semiconductors and insulators", "design": {"substrate": "GaAs", "film": "SrPd2", "fit": 1}, "method": "One abrupt interface between two stoichiometric slabs in vacuum, at 0 K, with the film strained to the substrate. Indices are on the axes of each space group's standard setting. Each crystal was relaxed beforehand in r²SCAN+rVV10 in VASP. The learned potential PET-MAD ranked its faces and endings, and with D3 chose the arrangement, and but for magnetic metals and some other magnets set the film's thinning and inner displacements and each slab's far face, which DFT holds as they are. r²SCAN+rVV10 in our DFT code (PAW, 480 eV, dipole correction) relaxed up to 6 Å on each side of the interface, and the same atoms of each slab alone, for up to three pairs of endings. The values are those of the pair with the highest work of separation less the cost of its two cuts, which is the potential's less what the bare slabs gain in DFT. Band edges are those of the unstrained bulk crystals in HSE06, plus any spin–orbit shift from r²SCAN in VASP, lined up by the atoms' potentials in each slab's middle, and followed to the interface along any field there.", "check_against_measurements": {"summary": "The barriers were compared with published measurements on 249 pairs, whatever face was measured and with a pair's two barriers related by its measured gap, and were 0.45 eV off for electrons and 0.53 for holes (root mean square), with the largest misses on wide gaps. Their differences between two substrates under one metal beat predicting none, though for electrons only narrowly without the gaps of over 5 eV, but those between two metals on one substrate didn't: they were 0.44 eV off against 0.38, though 70% of those measured at 0.2 eV or more had the right sign. The works were compared with those of 62 pairs, mostly from liquid drops on ceramics or glass and then raised by 28% (the median by which the solid metals' calculated surface energies exceed their liquids' measured surface tensions), and were 0.76 J/m² too high on average, most of all on nitrides, SiC and diamond, and their differences were worse than predicting none (1.04 against 0.54 J/m²). The dipole is unchecked. Where two metals' barriers were calculated to differ by 0.65 eV or more, the measured difference was typically a third of that, so a ranking of metals is the calculation's, and may not hold in real contacts. The 25 electron barriers that were calculated at 0.6 eV or less, with 1.5 eV or more for holes, were 0.5 eV too low on average. About a fifth of the library was added after this comparison: most of its magnets, ordered alloys and semimetals, every crystal of over 24 atoms, and those with Pr, Nd or a noble gas. Eleven electron barriers with those metals, seven of them Cr's, were then 0.77 eV off, or 0.43 without Cr on BN, which was 2.2 eV too low. Three more were stopped unfinished.", "properties": {"electron barrier": {"bar": "missed, with an error in a change of substrate of 0.63 eV, against a bar of 0.40 and 1.31 for predicting no change", "least_change_taken_as_resolved": "0.65 eV"}, "hole barrier": {"bar": "missed, with an error in a change of substrate of 0.80 eV, against a bar of 0.40 and 1.71 for predicting no change", "least_change_taken_as_resolved": "0.8 eV"}}, "failed": {"a barrier's change between two metals on one substrate": "an error of 0.44 eV, against a bar of 0.40 and 0.38 for predicting no change", "work of separation": "an error in a change of 1.04 J/m², against a bar of 0.45 and 0.54 for predicting no change"}}, "known_limit": "Against measurements of liquid metals on crystals with a gap, this method's works of separation did worse than predicting no change. They are those of ideal, clean faces, and can be many times the measured ones, above all on diamond, SiC and nitrides. Our DFT code often warns that a k-mesh, which is shifted off Γ, lacks the crystal's symmetry. For 107 bulk crystals with that warning, the HSE06 gaps were within 0.1 eV of VASP's. Its effect on the slabs is untested.", "warnings": ["Nothing tests how far the two crystals would react in time, or whether this interface could be grown. Other faces, endings or oxygen contents can give very different values."], "substrate": {"formula": "GaAs", "space_group": "F-43m", "lattice_lengths_A": [5.65, 5.65, 5.65], "face": "(110)", "cells_in_the_ending": 1, "outer_planes_before_relaxing": "GaAs, GaAs at 2.0 Å", "on_the_relaxed_bare_face": "each element's outermost atom lies at a depth of 0.0 Å for As and 0.7 Å for Ga", "hse06_gap_eV": 1.31, "r2scan_rvv10_gap_without_spin_orbit_coupling_eV": 1.02, "spin_orbit_coupling_included": true, "bare_ionisation_energy_eV": 5.17, "bare_electron_affinity_eV": 3.86}, "film": {"formula": "SrPd2", "space_group": "Fd-3m", "lattice_lengths_A": [7.834, 7.834, 7.834], "face": "(110)", "cells_in_the_ending": 1, "outer_planes_before_relaxing": "Pd₂, Sr₂Pd₂ at 1.4 Å, Pd₂ at 2.8 Å", "on_the_relaxed_bare_face": "each element's outermost atom lies at a depth of 0.0 Å for Pd and 0.9 Å for Sr", "note": "The lattice lengths are the unstrained crystal's, and the bare levels the strained film's.", "bare_work_function_eV": 3.81}, "fit": "1 cell of SrPd₂(110) on 2 of GaAs(110), with [1-10] along [001], in 45.1 Å² and 78 atoms; the film is strained by +2.0% and +2.0% in the plane and −1.7% along its normal", "values": {"electron_barrier_eV": 0.77, "hole_barrier_eV": 0.54, "work_of_separation_J_per_m2": 1.67, "shortest_distance_across_A": 2.4, "interface_dipole_eV": -0.82}, "standard_errors": {"work_of_separation_J_per_m2": 0.03, "electron_barrier_eV": 0.05, "hole_barrier_eV": 0.05, "interface_dipole_eV": 0.21, "shortest_distance_across_A": 0.02}, "definitions": {"electron_barrier_eV": "The substrate's conduction edge less the Fermi level.", "hole_barrier_eV": "The Fermi level less the substrate's valence edge.", "work_of_separation_J_per_m2": "The energy to part the interface into two relaxed slabs, with the film still strained.", "shortest_distance_across_A": "The shortest distance between an atom of the substrate and one of the film.", "interface_dipole_eV": "How far joining raises the film's levels against the substrate's, from where a common vacuum level puts them.", "standard_errors": "Rough allowances for tied endings, a field in a slab, charge in r²SCAN's bands or a semimetal's gap on the k-mesh. They aren't statistical, and leave out the method's own error."}, "search": ["the learned potential PET-MAD, with D3's dispersion, relaxed 30 placings of 3 pairs of endings, and has a work of separation of 1.69 J/m² for this one", "GaAs ends, before relaxing and in one cell of its face, in GaAs, GaAs at 2.0 Å", "SrPd₂ ends, before relaxing and in one cell of its face, in Pd₂, Sr₂Pd₂ at 1.4 Å, Pd₂ at 2.8 Å"], "other_endings": ["in the same DFT with SrPd₂ ending in Pd, Sr₂Pd₂ at 1.4 Å, Pd₂ at 2.8 Å (the cut goes through a plane of Pd₂, and leaves it partly filled, with Pd), which ranks 0.03 J/m² behind: electron barrier 0.86 eV, hole barrier 0.44 eV, dipole −1.25 eV and work of separation 1.61 J/m², with a bare work function of 3.48 eV for SrPd₂ and Pd–Ga nearest across (its joined cell's furthest atom, of Sr, moved 0.50 Å)", "in the same DFT with SrPd₂ ending in Sr₂Pd₂, Pd₂ at 1.4 Å, Sr₂Pd₂ at 2.8 Å, which ranks 0.24 J/m² behind: electron barrier 0.78 eV, hole barrier 0.53 eV, dipole −1.82 eV and work of separation 1.42 J/m², with a bare work function of 2.82 eV for SrPd₂ and Pd–As nearest across (its joined cell's furthest atom, of Ga, moved 1.47 Å; less sure, for a rearranged joined cell)", "another pair of endings ties with the first, in this ranking or in the potential's alone, so its values could have come first"], "bonding": "shortest distance across 2.40 Å (Pd–Ga, the film's atom first); contacts within 1.17 times their covalent radii and 0.7 Å of both atoms' shortest: Pd–Ga 4.4 per nm² at 2.40–2.46 Å, Pd–As 4.4 per nm² at 2.47–2.72 Å, Sr–As 2.2 per nm² at 3.42 Å", "structure": {"cell_A": [[0.0, 5.65, 0.0], [-7.99, 0.0, 0.0], [0.0, 0.0, 50.4]], "symbols": "Ga As Ga As Ga As Ga As Ga As Ga As Ga As Ga As Ga As Ga As Ga As Ga As Ga As Ga As Ga As Ga As Ga As Ga As Ga As Ga As Ga As Ga As Ga As Ga As Sr Sr Pd Pd Pd Pd Sr Sr Pd Pd Pd Pd Sr Sr Pd Pd Pd Pd Sr Sr Pd Pd Pd Pd Sr Sr Pd Pd Pd Pd", "substrate_atoms": 48, "positions_from_the_learned_potential_A": [[-2.0, 2.42, 7.8], [-4.0, 1.23, 7.13], [-4.0, 0.01, 9.28], [-2.0, 4.25, 9.38], [-2.0, 2.81, 11.38], [-4.0, 1.39, 11.35], [-3.99, 0.0, 13.36], [-2.0, 4.24, 13.36], [-2.0, 2.82, 15.36], [-3.99, 1.41, 15.36], [-3.99, 0.0, 17.35], [-2.0, 4.24, 17.35], [-2.0, 2.82, 19.35], [-3.99, 1.41, 19.35], [-3.99, 0.0, 21.35], [-2.0, 4.24, 21.35], [-2.0, 2.82, 23.35], [-3.99, 1.41, 23.35], [-3.99, 5.62, 25.31], [-1.99, 4.21, 25.37], [-2.03, 2.82, 27.4], [-4.01, 1.38, 27.29], [-4.16, 0.12, 29.34], [-2.19, 4.16, 29.48], [-6.0, 2.42, 7.8], [-0.01, 1.23, 7.13], [-0.0, 0.01, 9.28], [-6.0, 4.25, 9.38], [-5.99, 2.81, 11.38], [-0.0, 1.39, 11.35], [-7.99, 0.0, 13.36], [-5.99, 4.24, 13.36], [-5.99, 2.82, 15.36], [0.0, 1.41, 15.36], [0.0, 0.0, 17.35], [-5.99, 4.24, 17.35], [-5.99, 2.82, 19.35], [-7.99, 1.41, 19.35], [-7.99, 0.0, 21.35], [-5.99, 4.24, 21.35], [-5.99, 2.82, 23.35], [0.0, 1.41, 23.35], [-0.0, 0.0, 25.33], [-6.0, 4.24, 25.36], [-5.94, 2.85, 27.38], [-7.97, 1.45, 27.33], [-7.88, 5.33, 28.94], [-5.92, 3.95, 29.59], [-1.38, 1.75, 43.27], [-3.97, 4.57, 43.27], [-6.67, 0.33, 42.88], [-6.67, 3.16, 42.88], [-0.79, 4.57, 41.94], [-4.56, 1.74, 41.94], [-5.7, 4.57, 40.37], [-7.65, 1.74, 40.37], [-2.68, 3.16, 40.54], [-2.67, 0.33, 40.54], [-4.64, 1.74, 39.14], [-0.71, 4.57, 39.14], [-1.7, 1.74, 37.77], [-3.66, 4.57, 37.77], [-6.67, 0.33, 37.77], [-6.67, 3.16, 37.77], [-0.68, 4.57, 36.41], [-4.67, 1.74, 36.41], [-5.68, 4.57, 35.11], [-7.76, 1.75, 34.98], [-2.67, 3.15, 35.04], [-2.67, 0.33, 35.05], [-4.56, 1.72, 33.7], [-0.71, 4.59, 33.75], [-1.5, 1.71, 31.7], [-3.77, 4.53, 32.23], [-6.62, 0.35, 32.52], [-6.6, 3.17, 32.53], [-0.41, 4.57, 31.13], [-4.84, 1.79, 30.99]], "relaxed_positions_A": [[-2.0, 2.42, 7.8], [-4.0, 1.23, 7.13], [-4.0, 0.01, 9.28], [-2.0, 4.25, 9.38], [-2.0, 2.81, 11.38], [-4.0, 1.39, 11.35], [-3.99, 0.0, 13.36], [-2.0, 4.24, 13.36], [-2.0, 2.82, 15.36], [-3.99, 1.41, 15.36], [-3.99, 0.0, 17.35], [-2.0, 4.24, 17.35], [-2.0, 2.82, 19.35], [-3.99, 1.41, 19.35], [-3.99, 0.0, 21.35], [-2.0, 4.24, 21.35], [-2.0, 2.82, 23.35], [-3.99, 1.41, 23.35], [-3.97, 5.62, 25.31], [-1.97, 4.22, 25.37], [-2.01, 2.83, 27.41], [-3.98, 1.39, 27.28], [-4.15, 0.21, 29.4], [-2.17, 4.22, 29.46], [-6.0, 2.42, 7.8], [-0.01, 1.23, 7.13], [-0.0, 0.01, 9.28], [-6.0, 4.25, 9.38], [-5.99, 2.81, 11.38], [-0.0, 1.39, 11.35], [-7.99, 0.0, 13.36], [-5.99, 4.24, 13.36], [-5.99, 2.82, 15.36], [0.0, 1.41, 15.36], [0.0, 0.0, 17.35], [-5.99, 4.24, 17.35], [-5.99, 2.82, 19.35], [-7.99, 1.41, 19.35], [-7.99, 0.0, 21.35], [-5.99, 4.24, 21.35], [-5.99, 2.82, 23.35], [0.0, 1.41, 23.35], [0.0, 0.01, 25.34], [-5.99, 4.25, 25.34], [-5.91, 2.86, 27.36], [-7.94, 1.45, 27.36], [-7.86, 5.28, 28.96], [-5.84, 3.97, 29.55], [-1.43, 1.73, 43.33], [-4.01, 4.56, 43.33], [-6.71, 0.32, 42.94], [-6.71, 3.14, 42.94], [-0.84, 4.56, 41.99], [-4.6, 1.73, 41.99], [-5.74, 4.56, 40.42], [-7.69, 1.73, 40.42], [-2.72, 3.14, 40.59], [-2.72, 0.32, 40.59], [-4.68, 1.73, 39.19], [-0.76, 4.55, 39.19], [-1.74, 1.73, 37.82], [-3.7, 4.56, 37.82], [-6.72, 0.32, 37.82], [-6.71, 3.14, 37.82], [-0.72, 4.56, 36.46], [-4.72, 1.73, 36.46], [-5.71, 4.56, 35.14], [-7.8, 1.72, 35.03], [-2.71, 3.14, 35.09], [-2.72, 0.31, 35.12], [-4.57, 1.69, 33.73], [-0.79, 4.59, 33.79], [-1.52, 1.68, 31.69], [-3.8, 4.49, 32.24], [-6.64, 0.31, 32.56], [-6.68, 3.13, 32.65], [-0.41, 4.51, 31.17], [-4.98, 1.85, 31.04]], "largest_force_eV_per_A": 0.017}, "run_times": ["structure search with the learned potential PET-MAD and D3 (78 atoms): 208 s on 16 vCPUs (AMD EPYC).", "r²SCAN+rVV10 potentials and edges of a bulk crystal in our DFT code (2 atoms): 9 s on 16 vCPUs (Intel Xeon).", "HSE06 band edges of a bulk crystal in our DFT code (2 atoms): 11 s on 16 vCPUs (Intel Xeon).", "r²SCAN+rVV10 relaxation of a slab in our DFT code, 7 runs (30 to 78 atoms): 34 to 273 s each on 16 vCPUs (AMD EPYC).", "r²SCAN+rVV10 single point of a slab in our DFT code, 7 runs (30 to 78 atoms): 43 to 288 s each on 16 vCPUs (AMD EPYC)."]}